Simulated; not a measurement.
{"formula": "Ra2MnZn2As2O2", "space_group": "I4/mmm", "property": "altermagnetism and spin splitting", "method": {"name": "r²SCAN", "program": "dft", "known_error": "Its classing of a given order agreed with a second analysis for all 137 antiferromagnets in our tests, so it is as sure as the calculated order and structure."}, "notes": ["These values belong to the calculated collinear order, which may well not be the real one, and another order would have others.", "The values leave out spin–orbit coupling.", "The remaining notes are on the crystal's structure and ground state.", "Nearly all the compounds of Ra from which the hull is built are copies of like elements' compounds, so a missing competing phase is likelier than usual.", "r²SCAN can give a metal moments that are too large, or that the real one lacks, and can choose the wrong order."], "caution": "The crystal's structure or ground state is in some doubt; see the notes after the results.", "structure": {"cell": {"a": 4.264, "c": 20.195}, "sites": [["Ra", "4e", 0, 0, 0.4073], ["Mn", "2a", 0, 0, 0], ["Zn", "4d", 0, 0.5, 0.25], ["As", "4e", 0, 0, 0.1786], ["O", "4c", 0, 0.5, 0]], "relaxed_in": "r²SCAN", "starting_structure": "a guess, made by putting other elements into another crystal's structure, with its cell estimated from like compounds, by learned potentials and a fit to DFT's volumes"}, "values": {"is_altermagnet": false, "largest_spin_moment_within_a_sphere_μB": 4.03}, "ground_state": {"method": "r²SCAN", "program": "dft", "energy_above_hull_meV_per_atom": 9, "magnetic_order": "antiferromagnetic", "kind_of_order_is_decided_in_this_method": false}, "notes_on_the_results": {"notes": ["In the calculated order, spins are parallel out to 9.54 Å, and opposed in all of the Mn–Mn pairs at 10.54 Å and in none at 12.06 Å. The real crystal's pattern can be another.", "It isn't an altermagnet, since a translation takes one spin's atoms to the other's, which makes the two spins' bands the same at every k-point. None of the orders that were searched is one.", "The remaining notes are on the crystal's structure and ground state.", "The magnetic order is undecided, since the lowest states are too close to rank with confidence."]}}